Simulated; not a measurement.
{"formula": "Ba5H(BO3)3", "space_group": "C222_1", "property": "band gap", "method": {"name": "HSE06, without phonons or spin–orbit coupling, but for the values that name the coupling", "program": "dft", "known_error": "In our tests on crystals other than halides to which it gave 4 to 6 eV, HSE06 missed 14 measured band gaps by 0.4 eV on average, nearly always too narrow, and 28 edges of absorption by as much, either way."}, "notes": ["HSE06's band edges were sought on its k-mesh, at points where the ground state's bands lie at or near their edges, and where its own levels pointed to a narrower gap. So a place that symmetry doesn't fix is usually taken from those bands, and is only rough.", "Coordinates of k are in the reciprocal axes of the conventional cell."], "structure": {"cell": {"a": 10.403, "b": 14.939, "c": 7.676}, "sites": [["Ba", "4a", 0.233, 0, 0], ["Ba", "4b", 0, 0.3645, 0.25], ["Ba", "4b", 0, 0.6432, 0.25], ["Ba", "8c", 0.1263, 0.125, 0.5411], ["H", "4b", 0, 0.0368, 0.25], ["B", "4a", 0.6322, 0, 0], ["B", "8c", 0.1989, 0.2112, 0.966], ["O", "4a", 0.4985, 0, 0], ["O", "8c", 0.1217, 0.1506, 0.8796], ["O", "8c", 0.1497, 0.2937, 0.0129], ["O", "8c", 0.174, 0.3101, 0.5041], ["O", "8c", 0.1976, 0.4968, 0.8438]], "relaxed_in": "r²SCAN", "starting_structure": "a guess, made by putting other elements into another crystal's structure, and relaxing or resizing it with learned potentials"}, "values": {"band_gap_eV": 5.11, "gap_type": "direct", "valence_top_at": "near k = (0, 0.5, 0)", "conduction_bottom_at": "near k = (0, 0.5, 0)", "least_direct_gap_eV": 5.11, "band_gap_with_spin_orbit_eV": 5.11}, "ground_state": {"method": "r²SCAN", "program": "dft", "energy_above_hull_meV_per_atom": 0, "band_gap_eV": 4.17, "magnetic_order": "none"}, "notes_on_the_results": {"notes": ["The valence bands are as high at the zone-boundary point k = (0.5, 0.5, 0.5), to within 0.01 eV.", "Spin–orbit coupling doesn't change the gap in r²SCAN on this structure, and so is taken not to change HSE06's."]}, "run_times": {"this_property": ["HSE06 single point with band energies (36 atoms, 8 k-points, bands at 3 k-points): 47 s on 16 vCPUs (Intel Xeon).", "r²SCAN+SOC single point with band energies (36 atoms, 3×3×3 k-mesh, with a search for the band edges over many further k-points): 1.8 min on 16 vCPUs (AMD EPYC).", "Together these used 42 vCPU-minutes.", "Of these, the runs added for a study of the band edges with spin–orbit coupling (methods run: r²SCAN+SOC) used 29 vCPU-minutes.", "A calculation may also rest on runs that weren't added for it."]}}